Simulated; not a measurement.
{"step": "NH2* + O* → NH* + OH*", "face": "CoSi₂(110)", "method": "r²SCAN+rVV10 single points in two plane-wave PAW programs, our DFT code and VASP 6.6.1 (at 600 eV, mostly on its GW or hard potentials, with real-space projectors and from a rough start in RPBE), on a saddle and the minima on its two sides, as rev-vdW-DF2 made them from a learned potential's path. They share the slab of 90 atoms, the k-mesh and the smearing. Both values are without spin, so that they can be compared. rev-vdW-DF2 found no moment at the saddle, though r²SCAN may have a lower, magnetic state. The minima needn't be the lowest states of the reactants and products, and a star marks what is adsorbed. This tests the programs, and says nothing of the functional's own error.", "bonded": {"before": "N to 2 Si; O to 2 Si", "top": "N to 2 Si; O to 2 Si", "after": "N to 2 Si; O to 2 Si"}, "top_above_the_minimum_before_it_eV": {"our DFT code": 0.801, "VASP": 0.793, "difference": "0.008 eV, 1.0% of their mean size"}, "top_above_the_minimum_after_it_eV": {"our DFT code": 0.097, "VASP": 0.092, "difference": "0.005 eV, of values near zero"}, "run_times": ["r²SCAN+rVV10 single point on a slab in our DFT code, with a search for lower electronic states, 3 runs (94 atoms): 191 to 467 s each on 16 vCPUs (AMD EPYC, Intel Xeon)."]}